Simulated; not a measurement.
{"capacitor": "A film of wurtzite AlN (0001), 8 cation planes thick, at the polar bulk's lattice, between RhAl(110) electrodes, polarised upwards, with one N vacancy in the outermost layer at the top face", "model": "It's a periodic stack at 0 K, which starts as one domain with abrupt, coherent interfaces, though the search may move their outermost anions. One slab of the electrode joins the film's top to the next image's bottom, which shorts the capacitor. The cell's area is 83.3 Å², each plane has 10 of the film's cations, and the electrodes are strained onto it. Unless a change is named, the film starts stoichiometric, in whole bilayers. Polarisation is counted from the flat, layered form's, so it points to the metal-polar face.", "method": "Plane-wave PAW DFT in VASP 6.6.1 at 520 eV, with 2 irreducible k-points, Gaussian smearing of 0.15 eV and no spin. For each face the learned potential PET-MAD proposed structures, from a basin-hopping search of the registry and the outermost atoms' places, at one orientation of the electrode. The whole stack's atoms and its third cell vector were then relaxed in r²SCAN+rVV10, with PET-MAD proposing the steps. Every other method is a single point on that structure. In that relaxed stack PET-MAD tried 10 anions to take. After three DFT steps its best starts had 0.00 eV, 0.21 eV and 0.00 eV (from the unrelaxed site) over the one that was relaxed in r²SCAN+rVV10, as a neutral cell. The defect repeats every 83 Å² (1.2×10¹⁴ cm⁻²), with its nearest image 5.4 Å away. A defect can trade electrons with the electrodes, and a charged one is then a sheet of charge, which can cost more than a dilute one would. The N goes to N₂ at 0 K, with no zero-point energy or correction of the molecule's binding. Where atoms took each other's sites, the defect is given where it ended. The emptied site is carried with the cation planes beside it. The bands' shifts are those of the electrostatic potential at the cations. A barrier is the distance from the Fermi level to the film's band edge, extrapolated to its outermost cations along the straight line of the electrostatic potential at its middle's atoms, whose slope is the field. In a polar (001) fluorite that line is fitted with a tail from each face, which falls to 31% a plane, so its field is the one that the middle would have without the faces' distortions. r²SCAN+rVV10's edges are those of a crystal that repeats the film's middle, on a Γ-centred mesh and without spin–orbit coupling. A layer's offset is null where it lacks a fifth or more of the bulk's anions.", "known_errors": "These energies have no measured values to be checked against. Faces of nearly the same energy can have very different barriers, and the search can miss a lower one. Between HfO₂, Hf₀.₅Zr₀.₅O₂ and ZrO₂ on one electrode, beyond the usual shift between those films, 30% of the barriers differed by over 0.25 eV (14% of their mean), and the worst by 2.5 eV, which can reverse the change on switching. So such a difference may come from the face that was found, and not from the film or electrode.", "numerical_checks": "The relaxation took 5 DFT points, and left a largest force of 0.022 eV/Å. A single point with spin ended with no moment over 0.05 µB.", "doubts": ["The electrode is strained by up to 6.4%.", "Some of these results are doubtful; see the notes after them."], "the_film's_bulk": {"lattice": "stress-free", "atoms_in_its_cell": 4, "that_cell's_r²SCAN+rVV10_edges_A": [3.101, 3.101, 4.968], "angles_deg": [90.0, 90.0, 120.0], "gaps_eV": {"r²SCAN+rVV10": 4.93, "PBEsol": 4.22, "LDA": 4.32, "RPBE": 4.34, "TASK": 6.01, "HSE06": 5.67}, "the_polar_phase's_r²SCAN+rVV10_polarisation_across_the_film_uC_per_cm2": 135.2, "its_PBEsol_optical_permittivity": 4.7}, "the_electrodes": {"crystal": "CsCl-type RhAl", "face": "RhAl(110)", "r²SCAN+rVV10_bulk_a_b_c_A": [2.975, 2.975, 2.975], "principal_strains_to_fit_the_film_percent": [6.4, 4.2], "atomic_planes": 5, "atoms_in_its_first_plane": {"Al": 6, "Rh": 6}}, "energy_to_make_it_eV": {"r²SCAN+rVV10": 3.59, "PBEsol": 3.1, "LDA": 3.55, "RPBE": 2.58, "the_methods_agree_in_sign": "yes", "PBEsol_on_a_finer_k-mesh": 3.13}, "without_the_defect": {"outcome": "It stays polar, with 100% of the bulk's polarisation across its middle.", "r²SCAN+rVV10_barriers_at_the_bottom_and_top_eV": {"for_electrons": [3.12, 2.97], "for_holes": [1.8, 1.95]}, "r²SCAN+rVV10_upward_field_MV_per_cm": -0.8}, "r²SCAN+rVV10_surroundings": {"the_emptied_site": {"height_above_the_bottom_cation_plane_A": 16.74, "its_nearest_atoms_before_A": "Al 1.85; Al 1.87; Al 1.88; Al 1.92", "and_after_A": "Al 1.73; Al 1.74; Al 1.89; Al 2.17; Rh 2.73; N 2.99"}, "electrons_that_the_electrode's_own_atoms_gain_at_the_bottom_and_top_by_Bader": [0.04, 0.65], "cation_planes_from_the_bottom": {"height_A": [0.0, 2.48, 4.97, 7.45, 9.93, 12.41, 14.9, 17.44], "cations'_offset_above_their_layer's_anions_A": [0.57, 0.58, 0.58, 0.58, 0.58, 0.58, 0.59, 0.64], "that_offset_in_the_bulk_A": [0.59, 0.59, 0.59, 0.59, 0.59, 0.59, 0.59, 0.59], "states_at_the_Fermi_level_per_eV_and_cation": [0.0045, 0.0009, 8.3e-05, 1.8e-05, 5.6e-05, 0.00061, 0.005, 0.017], "cations'_mean_Bader_charge_e": [2.39, 2.4, 2.4, 2.4, 2.4, 2.4, 2.33, 2.12], "that_offset_without_the_defect_A": [0.57, 0.58, 0.59, 0.59, 0.59, 0.59, 0.59, 0.62], "the_defect's_shift_of_the_bands_against_the_Fermi_level_eV": [0.0, -0.02, -0.04, -0.06, -0.08, -0.1, -0.12, -0.17]}}, "r²SCAN+rVV10_structure": {"formula": "N79Al110Rh30", "cell_A": [[0.0, 5.371, 0.0], [-15.503, 0.0, 0.0], [0.767, 1.392, 30.553]], "only_these_atoms_are_printed": "those within 4.5 Å of the defect", "the_emptied_site_x_y_z_A": [-9.3, 0.04, 16.74], "atoms_x_y_z_A": "N -9.27 3.59 14.29; N -7.71 0.92 14.30; N -10.81 0.90 14.31; N -12.36 3.59 14.31; N -6.18 3.61 14.31; Al -9.25 0.00 14.85; Al -7.72 2.71 14.89; Al -10.81 2.69 14.90; Al -12.35 5.37 14.91; Al -6.17 0.02 14.92; N -7.79 2.70 16.78; N -10.78 2.72 16.79; N -12.32 5.35 16.82; N -6.24 0.04 16.84; Al -9.27 3.78 17.32; Al -7.90 0.88 17.33; Al -12.40 3.52 17.41; Al -6.22 3.59 17.47; Al -10.98 1.04 17.69; Rh -9.37 0.06 19.47; Al -9.51 2.73 19.91; Al -6.83 0.92 19.93; Rh -6.86 3.56 19.93; Al -12.23 4.54 19.95"}, "notes_on_the_results": {"doubts": ["In the capacitor that it's compared with, a finer k-mesh moves PBEsol's barriers by up to 0.031 eV (0.7% of its gap), and the voltage across the film from -0.165 to -0.217 V (by 31%)."]}, "run_times": ["r²SCAN+rVV10 relaxation of the film's bulk crystal in VASP (4 atoms): 126 s on 32 vCPUs (AMD EPYC).", "r²SCAN+rVV10, PBEsol, LDA, RPBE, TASK band edges of the film's bulk crystal in VASP (4 atoms): 22 s on 32 vCPUs (AMD EPYC).", "HSE06 band edges of the film's bulk crystal in VASP (4 atoms): 49 s on 32 vCPUs (AMD EPYC).", "r²SCAN+rVV10 Berry phases and PBEsol optical permittivity of the film's bulk crystal in VASP (4 atoms): 206 s on 32 vCPUs (Intel Xeon).", "r²SCAN+rVV10 relaxation of an electrode's bulk crystal in VASP (2 atoms): 98 s on 16 vCPUs (AMD EPYC).", "r²SCAN+rVV10 relaxation and single points of a molecule in VASP (2 atoms): 178 s on 16 vCPUs (AMD EPYC).", "search for an interface's structure with the learned potential PET-MAD, 2 runs (140 atoms): 493 to 570 s each on 32 vCPUs (AMD EPYC).", "first relaxation of a capacitor with the learned potential PET-MAD (220 atoms): 25 s on 8 vCPUs (AMD EPYC).", "r²SCAN+rVV10 relaxation of a capacitor in VASP, with steps from PET-MAD, 5 runs (219 to 220 atoms): 1,104 to 2,725 s each on 32 vCPUs (AMD EPYC, Intel Xeon).", "search for a defect's site with the learned potential PET-MAD, 2 runs (220 atoms): 76 to 78 s each on 32 vCPUs (AMD EPYC, Intel Xeon).", "r²SCAN+rVV10 single point of a capacitor in VASP, with Bader charges by critic2, 2 runs (219 to 220 atoms): 951 to 958 s each on 32 vCPUs (AMD EPYC, Intel Xeon).", "PBEsol, LDA, RPBE single points of a capacitor in VASP, 2 runs (219 to 220 atoms): 833 to 1,003 s each on 32 vCPUs (AMD EPYC).", "PBEsol single point of a capacitor in VASP, 2 runs (219 to 220 atoms): 818 to 922 s each on 32 vCPUs (AMD EPYC).", "r²SCAN+rVV10 single point of a capacitor with spin in VASP, 2 runs (219 to 220 atoms): 1,615 to 1,808 s each on 32 vCPUs (AMD EPYC).", "TASK single point of a capacitor in VASP (220 atoms): 871 s on 32 vCPUs (AMD EPYC).", "r²SCAN+rVV10 band edges and Berry phase of a crystal that repeats the film's middle in VASP (4 atoms): 68 s on 32 vCPUs (AMD EPYC)."]}